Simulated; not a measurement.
{"series": "Ordered monolayers: R = 1H,1H,2H,2H-perfluorohexyl; bare Pt(111); 3.75 molecules per nm²", "what_changes": "the head", "about": "These values are gathered from the members' own records, and the series may have further members that aren't given here. A pair of members is compared in the methods that have both. The methods disagree on it if two put it in opposite orders, each by more than any stated margin, and it's otherwise too close to tell if one is within that margin. Signs are counted likewise. A percentage is null where the mean size is within the margin. Agreement between methods doesn't show that they're right.", "quantities": [{"quantity": "the energy of the equation, per molecule, in eV", "methods_and_checks": ["Plane-wave PAW DFT in VASP 6.6.1, at 0 K with no vibrations. rev-vdW-DF2 relaxed the structures, and r²SCAN+rVV10, optB88-vdW and BEEF-vdW are single points on those. These calculations missed our marks against measured monolayers, as their changes of work function are off by 69 to 87%, mostly too negative, and their energies are unchecked. A second, harder search of 55 random layers found a packing over 0.1 eV lower for 3 of them, by up to 0.3 eV (16%). It moved their changes of work function, which depend strongly on the packing, by about 0.14 eV (12%) on average, and by up to 1.6 eV."], "members": [{"member": "R–COOH → RCOO* + ½ H₂", "rev-vdW-DF2": -0.62, "r²SCAN+rVV10": -0.92, "optB88-vdW": -0.97, "BEEF-vdW": -0.37}, {"member": "R–PO(OH)₂ → RPO₃H* + ½ H₂", "rev-vdW-DF2": -1.2, "r²SCAN+rVV10": -1.54, "optB88-vdW": -1.61, "BEEF-vdW": -0.81}, {"member": "R–SH → RS* + ½ H₂", "rev-vdW-DF2": -1.99, "r²SCAN+rVV10": -2.33, "optB88-vdW": -2.21, "BEEF-vdW": -1.54}], "agreement": {"margin": 0.1, "all methods": {"on_each_member's_sign": {"agree": 3, "disagree": 0}, "on_each_pair's_order": {"agree": 3, "disagree": 0}}, "r²SCAN+rVV10 against rev-vdW-DF2": {"on_each_member's_sign": {"agree": 3, "disagree": 0}, "on_each_pair's_order": {"agree": 3, "disagree": 0}, "mean_difference": -0.327, "mean_absolute_difference_as_percent_of_the_mean_size": 25.7, "mean_absolute_difference_in_changes_between_members_as_percent_of_their_mean_size": 2.9}, "optB88-vdW against rev-vdW-DF2": {"on_each_member's_sign": {"agree": 3, "disagree": 0}, "on_each_pair's_order": {"agree": 3, "disagree": 0}, "mean_difference": -0.327, "mean_absolute_difference_as_percent_of_the_mean_size": 25.7, "mean_absolute_difference_in_changes_between_members_as_percent_of_their_mean_size": 13.9}, "BEEF-vdW against rev-vdW-DF2": {"on_each_member's_sign": {"agree": 3, "disagree": 0}, "on_each_pair's_order": {"agree": 3, "disagree": 0}, "mean_difference": 0.363, "mean_absolute_difference_as_percent_of_the_mean_size": 28.6, "mean_absolute_difference_in_changes_between_members_as_percent_of_their_mean_size": 14.6}}}, {"quantity": "the change of work function, in eV", "methods_and_checks": ["Plane-wave PAW DFT in VASP 6.6.1, at 0 K with no vibrations. rev-vdW-DF2 relaxed the structures, and r²SCAN+rVV10, optB88-vdW and BEEF-vdW are single points on those. These calculations missed our marks against measured monolayers, as their changes of work function are off by 69 to 87%, mostly too negative, and their energies are unchecked. A second, harder search of 55 random layers found a packing over 0.1 eV lower for 3 of them, by up to 0.3 eV (16%). It moved their changes of work function, which depend strongly on the packing, by about 0.14 eV (12%) on average, and by up to 1.6 eV."], "members": [{"member": "R–COOH → RCOO* + ½ H₂", "rev-vdW-DF2": 0.02, "r²SCAN+rVV10": 0.05, "optB88-vdW": 0.08, "BEEF-vdW": 0.22}, {"member": "R–PO(OH)₂ → RPO₃H* + ½ H₂", "rev-vdW-DF2": 0.01, "r²SCAN+rVV10": 0.06, "optB88-vdW": 0.06, "BEEF-vdW": 0.21}, {"member": "R–SH → RS* + ½ H₂", "rev-vdW-DF2": -0.38, "r²SCAN+rVV10": -0.35, "optB88-vdW": -0.34, "BEEF-vdW": -0.21}], "agreement": {"margin": 0.3, "all methods": {"on_each_member's_sign": {"agree": 0, "disagree": 0, "too_close_to_tell": 3}, "on_each_pair's_order": {"agree": 2, "disagree": 0, "too_close_to_tell": 1}}, "r²SCAN+rVV10 against rev-vdW-DF2": {"on_each_member's_sign": {"agree": 1, "disagree": 0, "too_close_to_tell": 2}, "on_each_pair's_order": {"agree": 2, "disagree": 0, "too_close_to_tell": 1}, "mean_difference": 0.0367, "mean_absolute_difference_as_percent_of_the_mean_size": null, "mean_absolute_difference_in_changes_between_members_as_percent_of_their_mean_size": null}, "optB88-vdW against rev-vdW-DF2": {"on_each_member's_sign": {"agree": 1, "disagree": 0, "too_close_to_tell": 2}, "on_each_pair's_order": {"agree": 2, "disagree": 0, "too_close_to_tell": 1}, "mean_difference": 0.05, "mean_absolute_difference_as_percent_of_the_mean_size": null, "mean_absolute_difference_in_changes_between_members_as_percent_of_their_mean_size": null}, "BEEF-vdW against rev-vdW-DF2": {"on_each_member's_sign": {"agree": 0, "disagree": 0, "too_close_to_tell": 3}, "on_each_pair's_order": {"agree": 2, "disagree": 0, "too_close_to_tell": 1}, "mean_difference": 0.19, "mean_absolute_difference_as_percent_of_the_mean_size": null, "mean_absolute_difference_in_changes_between_members_as_percent_of_their_mean_size": null}}}]}